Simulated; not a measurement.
{"formula": "FrCr5Se8", "space_group": "C2/m", "property": "orbital make-up of the electronic states", "method": {"name": "r²SCAN, with Löwdin's projections of the states", "program": "our DFT code", "known_error": "In our tests on 61 crystals, our DFT code and VASP agreed within 0.05 eV on a centre and 1 point on a share nine times in ten, but another choice of orbitals often changes a share by 10 to 60% of itself, and typically moves a centre by 0.1 eV, or by 0.3 for an early metal's d and 0.7 for a metal's p."}, "notes": ["Our DFT code projects the states on free atoms' orbitals, made orthogonal by Löwdin's method, and our own script averages over energy, so counts and shares are approximate.", "A shell's centre is the mean energy of the middle 80% of its filled states, over all its element's atoms, and its marks are the means around their 10% and 90% points. Its count includes its share of the bonds, so a formally empty shell has one too.", "Energies are from the valence-band top, and states are counted down to −17 eV. A shell may have gaps between its marks, so its centre is a mean and needn't be a level. Weight in a distant band can pull a mark far out, and the centre too.", "The shares of the highest filled and the lowest empty state are means over any states that are degenerate with them. Those within 0.3 eV can differ, since a flatter band nearby can outweigh that state.", "The rest of the states lies in shells that aren't named, such as most elements' outer s, or in no orbital, as between the atoms. Most metals' empty p shells aren't projected on, so their neighbours' counts and shares take in part of that weight.", "These states are calculated without spin–orbit coupling, which would split Se 4p.", "The remaining notes are on the crystal's structure and ground state.", "Nearly all the compounds of Fr from which the hull is built are copies of like elements' compounds, so a missing competing phase is likelier than usual.", "r²SCAN can choose the wrong magnetic order, or give one to a crystal that really has none."], "caution": "The crystal's structure or ground state is in some doubt; see the notes after the results.", "values": {"filled_shells": {"Cr 3d": {"electrons_per_atom": 4.7, "centre_eV": -2.28, "lower_mark_eV": -4.7, "upper_mark_eV": -1.0}, "Se 4p": {"electrons_per_atom": 4.7, "centre_eV": -2.92, "lower_mark_eV": -4.9, "upper_mark_eV": -1.0}}, "shares_within_0.3_eV_of_the_valence_band_top_percent": {"Se 4p": 80, "Cr 3d": 17, "the rest": 3}, "shares_within_0.3_eV_of_the_conduction_band_bottom_percent": {"Cr 3d": 60, "Se 4p": 31, "the rest": 8}, "shares_of_the_highest_filled_state_percent": {"Se 4p": 86, "Cr 3d": 11, "the rest": 2}, "shares_of_the_lowest_empty_state_percent": {"Cr 3d": 66, "Se 4p": 26, "the rest": 8}, "other_spins_edge_below_the_valence_band_top_eV": 0.25, "other_spins_edge_above_the_conduction_band_bottom_eV": 0.82, "top_and_bottom_have_opposite_spins": false}, "structure": {"cell": {"a": 19.078, "b": 3.703, "c": 9.276, "beta": 104.78}, "sites": [["Fr", "2a", 0, 0, 0], ["Cr", "2d", 0, 0.5, 0.5], ["Cr", "4i", 0.16, 0, 0.4827], ["Cr", "4i", 0.2051, 0, 0.8341], ["Se", "4i", 0.0758, 0, 0.6512], ["Se", "4i", 0.2606, 0, 0.3419], ["Se", "4i", 0.3273, 0, 0.013], ["Se", "4i", 0.4114, 0, 0.6627]], "relaxed_in": "r²SCAN", "starting_structure": "a guess, made by putting other elements into another crystal's structure, with its cell estimated from like compounds, by learned potentials and a fit to DFT's volumes"}, "ground_state": {"method": "r²SCAN", "program": "our DFT code", "energy_above_hull_meV_per_atom": 0, "magnetic_order": "ferromagnetic", "kind_of_order_is_decided_in_this_method": false}, "notes_on_the_results": {"notes": ["The remaining notes are on the crystal's structure and ground state.", "The magnetic order is undecided, since the lowest states are too close to rank with confidence.", "The gap depends on the order: in r²SCAN and on the same k-points, another state, with opposed spins and no net moment, has a gap that is 0.45 eV wider.", "Without a U, the gap in r²SCAN of a compound with moments on an open d shell can be several times too narrow."]}, "run_times": {"this_property": ["Our DFT code, r²SCAN single point with density of states (14 atoms, 256 k-points, 1,575-point k-mesh for the density of states, spin-polarised): 9.7 min on 16 vCPUs (Intel Xeon)."]}}